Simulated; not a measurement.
{"series": "Adsorption of the methylsilanes on bare rutile SnO₂(110)", "what_changes": "the number of methyl groups", "about": "These values are gathered from the members' own records, and the series may have further members that aren't given here. A pair of members is compared in the methods that have both. The methods disagree on it if two put it in opposite orders, each by more than any stated margin, and it's otherwise too close to tell if one is within that margin. Signs are counted likewise. A percentage is null where the mean size is within the margin. Agreement between methods doesn't show that they're right.", "quantities": [{"quantity": "adsorption energy, in eV", "methods_and_checks": ["Plane-wave PAW DFT, with one adsorbate in a periodic slab's cell. A learned potential proposed the poses, r²SCAN+rVV10 relaxed the best, and the other functionals took its lowest structure, which they relaxed again on metals and left as it was elsewhere, so another form may be lower in them. Each value is for the lowest structure found in which the adsorbate stays whole, counted from the clean slab and the free adsorbate, and is negative for binding. A member that reacted in every start, or in effect in its lowest structure, is missing. Reactions weren't searched for and no barrier was calculated, so a member with no remark on a lower product may be only metastable too. Members can also differ in their cell, as each one's coverage shows, and unlike surfaces in their slab's thickness and in how fully they're ended."], "members": [{"member": "SiH4", "note": "0.8 per nm²; H partly bonded to the surface's Sn at 2.08 Å; the search also met a lower product of a reaction, at -2.98 eV in r²SCAN+rVV10; that product may have a partly filled band, so its energy may depend more than usual on the coverage; its class is unchecked against measurements; its own record has a doubt", "r²SCAN+rVV10": -0.63, "rev-vdW-DF2": -0.51, "RPBE-D3": -0.42, "HSE06-D3": -0.68, "ωB97M-V": -0.65}, {"member": "SiHMe3", "note": "0.8 per nm²; H bonded to the surface's Sn at 2.00 Å; the search also met a lower product of a reaction, at -3.47 eV in r²SCAN+rVV10; that product may have a partly filled band, so its energy may depend more than usual on the coverage; its class is unchecked against measurements; its own record has a doubt", "r²SCAN+rVV10": -1.32, "rev-vdW-DF2": -1.1, "RPBE-D3": -0.99, "HSE06-D3": -1.42, "ωB97M-V": -1.37}, {"member": "SiMe4", "note": "0.8 per nm²; C partly bonded to the surface's Sn at 2.83 Å; its class is unchecked against measurements; its own record has a doubt", "r²SCAN+rVV10": -1.17, "rev-vdW-DF2": -0.9, "RPBE-D3": -0.81, "HSE06-D3": -1.25, "ωB97M-V": -1.24}], "agreement": {"margin": 0.05, "all methods": {"on_each_member's_sign": {"agree": 3, "disagree": 0}, "on_each_pair's_order": {"agree": 3, "disagree": 0}}, "rev-vdW-DF2 against r²SCAN+rVV10": {"on_each_member's_sign": {"agree": 3, "disagree": 0}, "on_each_pair's_order": {"agree": 3, "disagree": 0}, "mean_difference": 0.203, "mean_absolute_difference_as_percent_of_the_mean_size": 19.6, "mean_absolute_difference_in_changes_between_members_as_percent_of_their_mean_size": 21.7}, "RPBE-D3 against r²SCAN+rVV10": {"on_each_member's_sign": {"agree": 3, "disagree": 0}, "on_each_pair's_order": {"agree": 3, "disagree": 0}, "mean_difference": 0.3, "mean_absolute_difference_as_percent_of_the_mean_size": 28.8, "mean_absolute_difference_in_changes_between_members_as_percent_of_their_mean_size": 21.7}, "HSE06-D3 against r²SCAN+rVV10": {"on_each_member's_sign": {"agree": 3, "disagree": 0}, "on_each_pair's_order": {"agree": 3, "disagree": 0}, "mean_difference": -0.0767, "mean_absolute_difference_as_percent_of_the_mean_size": 7.4, "mean_absolute_difference_in_changes_between_members_as_percent_of_their_mean_size": 7.2}, "ωB97M-V against r²SCAN+rVV10": {"on_each_member's_sign": {"agree": 3, "disagree": 0}, "on_each_pair's_order": {"agree": 3, "disagree": 0}, "mean_difference": -0.0467, "mean_absolute_difference_as_percent_of_the_mean_size": 4.5, "mean_absolute_difference_in_changes_between_members_as_percent_of_their_mean_size": 7.2}}}]}